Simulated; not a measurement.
{"formula": "Zr4VRu5", "space_group": "P4/mmm", "property": "Bader charges", "method": {"name": "r²SCAN, with Bader's analysis of the density", "program": "our DFT code", "known_error": "In our tests on over 100 crystals, our DFT code's and VASP's mean charges of an element differed by 0.01 e in the median, and by about 0.3 e at most, in perchlorates, where our DFT code's match a calculation with all the electrons."}, "notes": ["Sites are numbered by element in the order of the structure's list, and are given only where an element's atoms differ by 0.05 e or more.", "A Bader charge is not an oxidation state: in a salt it's usually smaller, and in an alloy it also counts how the atoms share the space.", "Our own script averages the atoms' charges, and gives any maximum of the density on a bond between two like atoms of a non-metal or metalloid to those atoms.", "Electrons between the atoms, as in an electride, count as an atom's unless the density has a maximum there.", "The remaining notes are on the crystal's structure and ground state.", "r²SCAN can give a metal moments that are too large, or that the real one lacks, and can choose the wrong order."], "values": {"mean_charges_e": {"Zr": 1.55, "V": 1.06, "Ru": -1.45}, "charges_of_unlike_sites_e": {"Ru1": -1.55, "Ru2": -1.31, "Ru3": -1.54}, "mean_basin_volumes_Å3": {"Zr": 12.8, "V": 10.5, "Ru": 20.8}}, "structure": {"cell": {"a": 3.223, "c": 15.943}, "sites": [["Zr", "2g", 0, 0, 0.1906], ["Zr", "2g", 0, 0, 0.3969], ["V", "1a", 0, 0, 0], ["Ru", "1d", 0.5, 0.5, 0.5], ["Ru", "2h", 0.5, 0.5, 0.0888], ["Ru", "2h", 0.5, 0.5, 0.2943]], "relaxed_in": "r²SCAN", "starting_structure": "a guess, made by putting other elements into a known structure and scaling its cell"}, "ground_state": {"method": "r²SCAN", "program": "our DFT code", "energy_above_hull_meV_per_atom": 53, "magnetic_order": "antiferromagnetic"}, "run_times": {"this_property": ["Our DFT code, r²SCAN single point with Bader charges (20 atoms, 256 k-points, spin-polarised): 38 s on 16 vCPUs (AMD EPYC)."]}}